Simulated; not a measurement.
{"material": "Pm-3n Mo₃Ga(100) on P6₃mc AlN(10-10)", "family": "metals on semiconductors and insulators", "design": {"substrate": "AlN", "film": "Mo3Ga", "fit": 1}, "method": "One abrupt interface between two stoichiometric slabs in vacuum, at 0 K, with the film strained to the substrate. Each crystal was relaxed beforehand in r²SCAN+rVV10 in VASP. The learned potential PET-MAD ranked its faces and endings, and with D3 chose the arrangement, and but for a ferromagnet set the film's thinning and inner displacements and each slab's far face, which DFT holds as they are. r²SCAN+rVV10 in our DFT code (PAW, 480 eV, dipole correction) relaxed up to 6 Å on each side of the interface, and the same atoms of each slab alone, for up to three pairs of endings. The values are those of the pair with the highest work of separation less what its two cuts cost in the potential. Band edges are those of the unstrained bulk crystals in HSE06, plus any spin–orbit shift from r²SCAN in VASP, lined up by the atoms' potentials in each slab's middle, and followed to the interface along any field there.", "check_against_measurements": {"summary": "The barriers were compared with published measurements on 249 pairs, whatever face was measured and with a pair's two barriers related by its measured gap, and were 0.45 eV off for electrons and 0.53 for holes (root mean square), with the largest misses on wide gaps. Their differences between two substrates under one metal beat predicting none, though for electrons only narrowly without the gaps of over 5 eV, but those between two metals on one substrate didn't: they were 0.44 eV off against 0.38, though 70% of those measured at 0.2 eV or more had the right sign. The works were compared with those of 62 pairs, mostly from liquid drops on ceramics or glass and then raised by 28% (the median by which the solid metals' calculated surface energies exceed their liquids' measured surface tensions), and were 0.76 J/m² too high on average, most of all on nitrides, SiC and diamond, and their differences were worse than predicting none (1.04 against 0.54 J/m²). The dipole is unchecked. Where two metals' barriers were calculated to differ by 0.65 eV or more, the measured difference was typically a third of that, so a ranking of metals is the calculation's, and may not hold in real contacts. The 25 electron barriers that were calculated at 0.6 eV or less, with 1.5 eV or more for holes, were 0.5 eV too low on average. About a fifth of the library was added after this comparison: most of its magnets, ordered alloys and semimetals, every crystal of over 24 atoms, and those with Pr, Nd or a noble gas. Eleven electron barriers with those metals, seven of them Cr's, were then 0.77 eV off, or 0.43 without Cr on BN, which was 2.2 eV too low. Three more were stopped unfinished.", "properties": {"electron barrier": {"bar": "missed, with an error in a change of substrate of 0.63 eV, against a bar of 0.40 and 1.31 for predicting no change", "least_change_taken_as_resolved": "0.65 eV"}, "hole barrier": {"bar": "missed, with an error in a change of substrate of 0.80 eV, against a bar of 0.40 and 1.71 for predicting no change", "least_change_taken_as_resolved": "0.8 eV"}}, "failed": {"a barrier's change between two metals on one substrate": "an error of 0.44 eV, against a bar of 0.40 and 0.38 for predicting no change", "work of separation": "an error in a change of 1.04 J/m², against a bar of 0.45 and 0.54 for predicting no change"}}, "known_limit": "Against measurements of liquid metals on crystals with a gap, this method's works of separation did worse than predicting no change. They are those of ideal, clean faces, and can be many times the measured ones, above all on diamond, SiC and nitrides. Where a line on other endings gives only their values, their warnings weren't printed. Such an ending may have a field, charge in its bands, next to no gap or rearranged atoms, as about half of those in a test of junctions did.", "warnings": ["Nothing tests whether the two crystals would react, or whether this interface could be grown. Other faces, endings or oxygen contents can give very different values."], "substrate": {"formula": "AlN", "space_group": "P6_3mc", "lattice_lengths_A": [3.102, 3.102, 4.972], "face": "(10-10)", "cells_in_the_ending": 1, "outer_planes_before_relaxing": "AlN, AlN at 0.9 Å, AlN at 2.7 Å", "hse06_gap_eV": 5.64, "spin_orbit_coupling_included": false, "bare_ionisation_energy_eV": 6.85, "bare_electron_affinity_eV": 1.21}, "film": {"formula": "Mo3Ga", "space_group": "Pm-3n", "lattice_lengths_A": [4.935, 4.935, 4.935], "face": "(100)", "cells_in_the_ending": 1, "outer_planes_before_relaxing": "Mo₂Ga, Mo at 1.2 Å, Mo₂Ga at 2.5 Å", "bare_work_function_eV": 4.64}, "fit": "3 cells of Mo₃Ga(100) on 5 of AlN(10-10), with [010] along [0001], in 77.1 Å² and 200 atoms; the film is strained by +4.7% and +0.7% in the plane and −1.1% along its normal", "values": {"electron_barrier_eV": 2.58, "hole_barrier_eV": 3.06, "work_of_separation_J_per_m2": 2.92, "shortest_distance_across_A": 2.12, "interface_dipole_eV": 0.85}, "standard_errors": {}, "definitions": {"electron_barrier_eV": "The substrate's conduction edge less the Fermi level.", "hole_barrier_eV": "The Fermi level less the substrate's valence edge.", "work_of_separation_J_per_m2": "The energy to part the interface into two relaxed slabs, with the film still strained.", "shortest_distance_across_A": "The shortest distance between an atom of the substrate and one of the film.", "interface_dipole_eV": "How far joining raises the film's levels against the substrate's, from where a common vacuum level puts them."}, "search": ["the learned potential PET-MAD, with D3's dispersion, relaxed 32 placings of 2 pairs of endings, and has a work of separation of 3.10 J/m² for this one", "AlN ends, before relaxing and in one cell of its face, in AlN, AlN at 0.9 Å, AlN at 2.7 Å", "Mo₃Ga ends, before relaxing and in one cell of its face, in Mo₂Ga, Mo at 1.2 Å, Mo₂Ga at 2.5 Å"], "other_endings": ["in the same DFT with Mo₃Ga ending in Mo, Mo₂Ga at 1.2 Å, Mo at 2.5 Å, which ranks 0.19 J/m² behind: electron barrier 2.55 eV, hole barrier 3.09 eV, dipole +0.21 eV and work of separation 2.77 J/m²"], "bonding": "shortest distance across 2.12 Å (Mo–N, the film's atom first); contacts within 1.17 times their covalent radii and 0.7 Å of both atoms' shortest: Mo–N 7.8 per nm² at 2.12–2.37 Å, Ga–Al 3.9 per nm² at 2.40–2.55 Å, Mo–Al 5.2 per nm² at 2.98–3.01 Å", "structure": {"cell_A": [[0.0, 4.972, 0.0], [-15.508, 0.0, 0.0], [0.0, 0.0, 43.2]], "symbols": "Al N Al N Al N Al N Al N Al N Al N Al N Al N Al N Al N Al N Al N Al N Al N Al N Al N Al N Al N Al N Al N Al N Al N Al N Al N Al N Al N Al N Al N Al N Al N Al N Al N Al N Al N Al N Al N Al N Al N Al N Al N Al N Al N Al N Al N Al N Al N Al N Al N Al N Al N Al N Al N Al N Al N Al N Al N Al N Al N Al N Al N Al N Al N Al N Al N Al N Al N Al N Al N Al N Mo Mo Mo Ga Mo Mo Mo Ga Mo Mo Mo Ga Mo Mo Mo Ga Mo Mo Mo Ga Mo Mo Mo Ga Mo Mo Mo Ga Mo Mo Mo Ga Mo Mo Mo Ga Mo Mo Mo Ga Mo Mo Mo Ga Mo Mo Mo Ga Mo Mo Mo Ga Mo Mo Mo Ga Mo Mo Mo Ga", "substrate_atoms": 140, "positions_from_the_learned_potential_A": [[-9.31, 4.84, 6.94], [-9.31, 3.09, 6.74], [-10.86, 2.5, 7.51], [-10.86, 0.6, 7.57], [-10.86, 4.95, 9.41], [-10.86, 3.06, 9.38], [-12.41, 2.49, 10.26], [-12.41, 0.59, 10.26], [-9.3, 4.96, 12.06], [-9.3, 3.07, 12.06], [-10.86, 2.48, 12.95], [-10.86, 0.58, 12.95], [-10.86, 4.96, 14.75], [-10.86, 3.07, 14.75], [-12.41, 2.48, 15.64], [-12.41, 0.58, 15.64], [-9.3, 4.96, 17.43], [-9.3, 3.07, 17.43], [-10.86, 2.48, 18.33], [-10.86, 0.58, 18.33], [-10.86, 4.96, 20.11], [-10.85, 3.07, 20.12], [-12.39, 2.47, 20.98], [-12.41, 0.58, 21.04], [-9.33, 4.97, 22.82], [-9.33, 3.08, 22.82], [-10.86, 2.53, 23.81], [-10.89, 0.61, 23.79], [-6.21, 4.84, 6.94], [-6.2, 3.09, 6.74], [-7.75, 2.5, 7.51], [-7.76, 0.6, 7.57], [-7.76, 4.95, 9.41], [-7.76, 3.06, 9.38], [-9.31, 2.49, 10.26], [-9.31, 0.59, 10.26], [-6.2, 4.96, 12.06], [-6.2, 3.07, 12.06], [-7.75, 2.48, 12.95], [-7.75, 0.58, 12.95], [-7.75, 4.96, 14.75], [-7.75, 3.07, 14.75], [-9.3, 2.48, 15.64], [-9.3, 0.58, 15.64], [-6.2, 4.96, 17.43], [-6.2, 3.07, 17.43], [-7.75, 2.48, 18.33], [-7.75, 0.58, 18.33], [-7.77, 4.96, 20.1], [-7.77, 3.07, 20.12], [-9.32, 2.48, 21.0], [-9.32, 0.58, 21.04], [-6.2, 4.96, 22.74], [-6.2, 3.09, 22.74], [-7.72, 2.49, 23.6], [-7.73, 0.61, 23.6], [-3.1, 4.84, 6.94], [-3.1, 3.09, 6.74], [-4.65, 2.5, 7.51], [-4.65, 0.6, 7.57], [-4.65, 4.95, 9.41], [-4.65, 3.06, 9.38], [-6.2, 2.49, 10.26], [-6.2, 0.59, 10.26], [-3.1, 4.96, 12.06], [-3.1, 3.07, 12.06], [-4.65, 2.48, 12.95], [-4.65, 0.58, 12.95], [-4.65, 4.96, 14.75], [-4.65, 3.07, 14.75], [-6.2, 2.48, 15.64], [-6.2, 0.58, 15.64], [-3.1, 4.96, 17.43], [-3.1, 3.07, 17.43], [-4.65, 2.48, 18.33], [-4.65, 0.58, 18.33], [-4.64, 4.97, 20.1], [-4.64, 3.07, 20.12], [-6.2, 2.47, 20.94], [-6.2, 0.58, 20.97], [-3.08, 4.97, 22.83], [-3.07, 3.08, 22.82], [-4.69, 2.49, 23.6], [-4.67, 0.61, 23.6], [-0.0, 4.84, 6.94], [-0.0, 3.09, 6.74], [-1.55, 2.5, 7.51], [-1.55, 0.6, 7.57], [-1.55, 4.95, 9.41], [-1.55, 3.06, 9.38], [-3.1, 2.49, 10.26], [-3.1, 0.59, 10.26], [-0.0, 4.96, 12.06], [-0.0, 3.07, 12.06], [-1.55, 2.48, 12.95], [-1.55, 0.58, 12.95], [-1.55, 4.96, 14.75], [-1.55, 3.07, 14.75], [-3.1, 2.48, 15.64], [-3.1, 0.58, 15.64], [-0.0, 4.96, 17.43], [-0.0, 3.07, 17.43], [-1.55, 2.48, 18.33], [-1.55, 0.58, 18.33], [-1.55, 4.96, 20.11], [-1.55, 3.07, 20.12], [-3.09, 2.48, 21.01], [-3.08, 0.58, 21.04], [-0.01, 4.95, 22.81], [-0.03, 3.07, 22.78], [-1.54, 2.53, 23.81], [-1.51, 0.61, 23.79], [-12.41, 4.84, 6.94], [-12.41, 3.09, 6.74], [-13.96, 2.5, 7.51], [-13.96, 0.6, 7.57], [-13.96, 4.95, 9.41], [-13.96, 3.06, 9.38], [-0.0, 2.49, 10.26], [-0.0, 0.59, 10.26], [-12.41, 4.96, 12.06], [-12.41, 3.07, 12.06], [-13.96, 2.48, 12.95], [-13.96, 0.58, 12.95], [-13.96, 4.96, 14.75], [-13.96, 3.07, 14.75], [-15.51, 2.48, 15.64], [-15.51, 0.58, 15.64], [-12.41, 4.96, 17.43], [-12.41, 3.07, 17.43], [-13.96, 2.48, 18.33], [-13.96, 0.58, 18.33], [-13.96, 4.96, 20.11], [-13.96, 3.06, 20.13], [-0.02, 2.47, 20.98], [-15.51, 0.58, 21.04], [-12.39, 4.95, 22.81], [-12.37, 3.07, 22.79], [-13.96, 2.46, 23.53], [-13.96, 0.59, 23.72], [-6.21, 2.45, 36.46], [-7.5, 0.55, 35.24], [-4.92, 0.55, 35.24], [-8.8, 3.02, 35.44], [-6.21, 3.03, 34.21], [-8.79, 4.29, 32.9], [-8.79, 1.77, 32.91], [-6.21, 0.55, 32.88], [-6.21, 3.04, 31.69], [-7.5, 0.55, 30.49], [-4.92, 0.55, 30.49], [-8.79, 3.04, 30.49], [-6.21, 3.03, 29.21], [-8.78, 4.29, 28.13], [-8.79, 1.76, 28.13], [-6.2, 0.54, 28.03], [-6.21, 3.02, 26.58], [-7.6, 0.53, 25.67], [-4.81, 0.53, 25.67], [-8.85, 3.04, 25.81], [-1.04, 2.45, 36.46], [-2.33, 0.55, 35.24], [-15.26, 0.55, 35.24], [-3.63, 3.02, 35.44], [-1.04, 3.03, 34.21], [-3.62, 4.29, 32.9], [-3.62, 1.77, 32.91], [-1.04, 0.55, 32.88], [-1.04, 3.04, 31.69], [-2.34, 0.55, 30.49], [-15.25, 0.55, 30.49], [-3.62, 3.04, 30.49], [-1.04, 3.04, 29.25], [-3.63, 4.29, 28.13], [-3.62, 1.76, 28.13], [-1.01, 0.56, 28.1], [-1.04, 3.04, 26.71], [-2.29, 0.53, 25.83], [-15.21, 0.63, 25.68], [-3.56, 3.04, 25.81], [-11.38, 2.45, 36.46], [-12.67, 0.55, 35.24], [-10.09, 0.55, 35.24], [-13.96, 3.02, 35.44], [-11.38, 3.03, 34.21], [-13.96, 4.29, 32.9], [-13.96, 1.77, 32.91], [-11.38, 0.55, 32.88], [-11.38, 3.04, 31.69], [-12.67, 0.55, 30.49], [-10.08, 0.55, 30.49], [-13.96, 3.04, 30.49], [-11.38, 3.05, 29.25], [-13.96, 4.34, 28.11], [-13.96, 1.8, 28.1], [-11.4, 0.56, 28.1], [-11.37, 3.04, 26.71], [-12.72, 0.63, 25.68], [-10.12, 0.54, 25.82], [-13.96, 3.14, 25.86]], "relaxed_positions_A": [[-9.31, 4.84, 6.94], [-9.31, 3.09, 6.74], [-10.86, 2.5, 7.51], [-10.86, 0.6, 7.57], [-10.86, 4.95, 9.41], [-10.86, 3.06, 9.38], [-12.41, 2.49, 10.26], [-12.41, 0.59, 10.26], [-9.3, 4.96, 12.06], [-9.3, 3.07, 12.06], [-10.86, 2.48, 12.95], [-10.86, 0.58, 12.95], [-10.86, 4.96, 14.75], [-10.86, 3.07, 14.75], [-12.41, 2.48, 15.64], [-12.41, 0.58, 15.64], [-9.3, 4.96, 17.43], [-9.3, 3.07, 17.43], [-10.86, 2.48, 18.33], [-10.86, 0.58, 18.33], [-10.86, 4.96, 20.12], [-10.86, 3.07, 20.11], [-12.39, 2.48, 21.02], [-12.41, 0.58, 21.04], [-9.31, 4.97, 22.82], [-9.32, 3.09, 22.81], [-10.86, 2.52, 23.83], [-10.85, 0.62, 23.74], [-6.21, 4.84, 6.94], [-6.2, 3.09, 6.74], [-7.75, 2.5, 7.51], [-7.76, 0.6, 7.57], [-7.76, 4.95, 9.41], [-7.76, 3.06, 9.38], [-9.31, 2.49, 10.26], [-9.31, 0.59, 10.26], [-6.2, 4.96, 12.06], [-6.2, 3.07, 12.06], [-7.75, 2.48, 12.95], [-7.75, 0.58, 12.95], [-7.75, 4.96, 14.75], [-7.75, 3.07, 14.75], [-9.3, 2.48, 15.64], [-9.3, 0.58, 15.64], [-6.2, 4.96, 17.43], [-6.2, 3.07, 17.43], [-7.75, 2.48, 18.33], [-7.75, 0.58, 18.33], [-7.77, 4.97, 20.12], [-7.77, 3.07, 20.11], [-9.32, 2.48, 21.02], [-9.32, 0.58, 21.02], [-6.2, 4.97, 22.76], [-6.2, 3.1, 22.75], [-7.72, 2.5, 23.63], [-7.73, 0.63, 23.58], [-3.1, 4.84, 6.94], [-3.1, 3.09, 6.74], [-4.65, 2.5, 7.51], [-4.65, 0.6, 7.57], [-4.65, 4.95, 9.41], [-4.65, 3.06, 9.38], [-6.2, 2.49, 10.26], [-6.2, 0.59, 10.26], [-3.1, 4.96, 12.06], [-3.1, 3.07, 12.06], [-4.65, 2.48, 12.95], [-4.65, 0.58, 12.95], [-4.65, 4.96, 14.75], [-4.65, 3.07, 14.75], [-6.2, 2.48, 15.64], [-6.2, 0.58, 15.64], [-3.1, 4.96, 17.43], [-3.1, 3.07, 17.43], [-4.65, 2.48, 18.33], [-4.65, 0.58, 18.33], [-4.64, 4.97, 20.12], [-4.64, 3.07, 20.11], [-6.2, 2.47, 20.98], [-6.2, 0.59, 20.97], [-3.09, 4.97, 22.82], [-3.08, 3.09, 22.81], [-4.68, 2.5, 23.63], [-4.68, 0.63, 23.58], [-0.0, 4.84, 6.94], [-0.0, 3.09, 6.74], [-1.55, 2.5, 7.51], [-1.55, 0.6, 7.57], [-1.55, 4.95, 9.41], [-1.55, 3.06, 9.38], [-3.1, 2.49, 10.26], [-3.1, 0.59, 10.26], [0.0, 4.96, 12.06], [0.0, 3.07, 12.06], [-1.55, 2.48, 12.95], [-1.55, 0.58, 12.95], [-1.55, 4.96, 14.75], [-1.55, 3.07, 14.75], [-3.1, 2.48, 15.64], [-3.1, 0.58, 15.64], [0.0, 4.96, 17.43], [0.0, 3.07, 17.43], [-1.55, 2.48, 18.33], [-1.55, 0.58, 18.33], [-1.55, 4.96, 20.12], [-1.55, 3.07, 20.11], [-3.09, 2.48, 21.02], [-3.09, 0.58, 21.02], [-0.02, 4.96, 22.84], [-0.03, 3.08, 22.8], [-1.55, 2.52, 23.83], [-1.55, 0.62, 23.74], [-12.41, 4.84, 6.94], [-12.41, 3.09, 6.74], [-13.96, 2.5, 7.51], [-13.96, 0.6, 7.57], [-13.96, 4.95, 9.41], [-13.96, 3.06, 9.38], [-0.0, 2.49, 10.26], [-0.0, 0.59, 10.26], [-12.41, 4.96, 12.06], [-12.41, 3.07, 12.06], [-13.96, 2.48, 12.95], [-13.96, 0.58, 12.95], [-13.96, 4.96, 14.75], [-13.96, 3.07, 14.75], [-15.51, 2.48, 15.64], [-15.51, 0.58, 15.64], [-12.41, 4.96, 17.43], [-12.41, 3.07, 17.43], [-13.96, 2.48, 18.33], [-13.96, 0.58, 18.33], [-13.96, 4.96, 20.13], [-13.96, 3.06, 20.13], [-0.02, 2.48, 21.02], [-15.51, 0.58, 21.04], [-12.39, 4.96, 22.84], [-12.38, 3.08, 22.8], [-13.96, 2.46, 23.6], [-13.96, 0.59, 23.74], [-6.2, 2.44, 36.5], [-7.49, 0.55, 35.28], [-4.92, 0.55, 35.28], [-8.79, 3.01, 35.48], [-6.2, 3.03, 34.25], [-8.79, 4.29, 32.94], [-8.79, 1.77, 32.96], [-6.2, 0.55, 32.92], [-6.2, 3.04, 31.73], [-7.5, 0.55, 30.53], [-4.91, 0.55, 30.53], [-8.79, 3.03, 30.53], [-6.21, 3.04, 29.21], [-8.78, 4.29, 28.16], [-8.78, 1.77, 28.16], [-6.21, 0.54, 28.06], [-6.21, 3.01, 26.63], [-7.66, 0.53, 25.69], [-4.75, 0.53, 25.69], [-8.85, 3.04, 25.86], [-1.03, 2.44, 36.5], [-2.32, 0.55, 35.28], [-15.25, 0.55, 35.28], [-3.62, 3.01, 35.48], [-1.03, 3.03, 34.25], [-3.62, 4.29, 32.94], [-3.62, 1.77, 32.96], [-1.03, 0.55, 32.92], [-1.04, 3.04, 31.73], [-2.33, 0.55, 30.53], [-15.25, 0.55, 30.53], [-3.62, 3.03, 30.53], [-1.06, 3.05, 29.26], [-3.63, 4.29, 28.16], [-3.63, 1.77, 28.16], [-1.04, 0.56, 28.14], [-1.04, 3.04, 26.72], [-2.32, 0.53, 25.8], [-15.18, 0.62, 25.76], [-3.56, 3.04, 25.86], [-11.37, 2.44, 36.5], [-12.66, 0.55, 35.28], [-10.09, 0.55, 35.28], [-13.96, 3.01, 35.48], [-11.37, 3.03, 34.25], [-13.96, 4.29, 32.94], [-13.96, 1.77, 32.96], [-11.37, 0.55, 32.92], [-11.37, 3.04, 31.73], [-12.67, 0.55, 30.53], [-10.08, 0.55, 30.53], [-13.96, 3.03, 30.53], [-11.35, 3.05, 29.26], [-13.96, 4.34, 28.14], [-13.96, 1.8, 28.13], [-11.37, 0.56, 28.14], [-11.38, 3.04, 26.72], [-12.74, 0.62, 25.77], [-10.09, 0.53, 25.8], [-13.96, 3.14, 25.9]], "largest_force_eV_per_A": 0.074}, "run_times": ["structure search with the learned potential PET-MAD and D3 (200 atoms): 1,137 s on 16 vCPUs (AMD EPYC).", "r²SCAN+rVV10 potentials and edges of a bulk crystal in our DFT code (4 atoms): 4 s on 16 vCPUs (AMD EPYC).", "HSE06 band edges of a bulk crystal in our DFT code (4 atoms): 8 s on 16 vCPUs (Intel Xeon).", "r²SCAN+rVV10 relaxation of a slab in our DFT code, 5 runs (60 to 200 atoms): 72 to 1,870 s each on 16 vCPUs (AMD EPYC).", "r²SCAN+rVV10 single point of a slab in our DFT code, 5 runs (60 to 200 atoms): 74 to 862 s each on 16 vCPUs (AMD EPYC, Intel Xeon)."]}